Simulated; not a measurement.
{"property": "nucleation of a metal on a surface: a small cluster, flat against heaped", "metal": "Sb", "atoms": 6, "substrate": "Ru(0001)", "series": ["Sb clusters on Ru(0001), by the number of atoms", "Clusters of 6 atoms on Ru(0001), by the metal", "Clusters of 6 Sb atoms, by the substrate"], "slab": "The slab was cut from the bulk crystal, and its lowest 32 atoms are held. Its cell has 64 atoms.", "method": "Plane-wave PAW DFT, with a dipole correction, a 3×3 k-mesh and 0.15 eV of Gaussian smearing, from which the energies are extrapolated to none. r²SCAN+rVV10 (cutoff 450 eV) chose the structures. RPBE (420 eV) and PBEsol (420 eV) relaxed those again wherever they give a value, with no wider search. Each of these has its own lattice constant, with r²SCAN+rVV10's c/a. In the DFT code each final energy had a search for lower electronic states with collinear spins, which doesn't try every magnetic order. There is no spin–orbit, zero-point or thermal term, and no vibrations were calculated. The free atom is in each method's lowest state, which needn't be the real atom's.", "search": "The learned potentials PET-MAD-S v1.6.0 and PET-OMat-S v1.0.0 (with D3) relaxed 280 random, grown and altered starts, and any that split or came within 4.3 Å of its periodic image was dropped. r²SCAN+rVV10 at 450 eV on a 2×2 k-mesh shifted off Γ began to relax 14 of their low structures, and went on with 5, of which 3 had the full settings. A potential also chose some of the relaxations' steps, but every structure here ends on DFT's own forces (at most 0.06 eV/Å, or 0.08 in the other relaxed methods).", "definitions": "A cluster is heaped if an atom sits on top of others, or stands over 1.2 Å above one and clearly further from the slab, so an upright one counts. Any other is called flat, and can be tilted, puckered or even three-dimensional. Either may be a saddle. One under which a bond of the slab has parted counts apart, as reacted. Reactions, alloying and defects weren't searched for. But for their difference, the energies are of the lower of flat and heaped, and a positive binding is a gain.", "known_errors": "This method missed our own marks against measurements. In r²SCAN+rVV10, dimers' binding on metals had a median error of 47% (0.09 eV; always guessing the measured median gives 34%), too strong in 6 of 14, with the right sign in 10 of 11 changes over 0.1 eV. Lone atoms' binding, nearly all on metals, had a median error of 26% (0.53 eV; always guessing the measured median gives 15%), too strong in 21 of 26, with the right sign in 48 of 62 changes over 0.1 eV. Whether the flat cluster of six is the lower gave the observed wetting in 50 of 59 pairs, and wrongly said 'wets' in 9 and 'does not wet' in 0, while guessing that metals alone are wetted gets 50. No nitride, silica or passivated face was among these. A search of twice the effort from another seed, on 25 random pairs of this sort, ended over 0.1 eV lower for 8 of 129 structures and as much higher for 1 (by at most 1.2 eV, or 11% of that one's binding against free atoms). It found 6 forms that the first hadn't, and missed 3. With a denser mesh (and a metal one layer thicker) or a wider sheet, the binding per atom of 12 clusters of four against free atoms moved by at most 0.09 eV (2%). Heaped less flat moved by at most 0.11 eV (10% of its mean size), but for one case whose new search missed the lowest heap, by 2.0 eV.", "doubts": ["Some of these results are doubtful; see the notes after them."], "energies_eV": {"heaped less flat, for the whole cluster (positive if flat is lower)": {"r²SCAN+rVV10": 3.2, "RPBE": 2.74, "PBEsol": 2.95}, "binding per atom, against lone adatoms": {"r²SCAN+rVV10": -0.04, "RPBE": -0.06, "PBEsol": 0.0}, "binding of the last atom, against a lone adatom": {"r²SCAN+rVV10": -0.23, "RPBE": -0.26, "PBEsol": -0.16}, "binding per atom, against free atoms": {"r²SCAN+rVV10": 4.67, "RPBE": 3.87, "PBEsol": 4.91}, "binding against two clusters, of 4 and 2 atoms": {"r²SCAN+rVV10": -0.34, "RPBE": -0.41, "PBEsol": -0.28}, "binding against two clusters, of 3 and 3 atoms": {"r²SCAN+rVV10": -0.48, "RPBE": -0.55, "PBEsol": -0.39}}, "agreement_on_the_sign": {"heaped less flat, for the whole cluster (positive if flat is lower)": "all 3 methods agree", "binding per atom, against lone adatoms": "too close to tell, as a value is within 0.04 eV of zero"}, "structures_in_r²SCAN+rVV10": {"surface_cell_ang": [[10.79, 0.0], [5.39, 9.34]], "flat": {"shape": "planar", "raised_atoms": 0, "distances_between_neighbours_ang": [3.07, 3.07, 3.31, 3.31, 3.35, 3.35], "each_atom's_nearest_in_the_slab_ang": ["Ru 2.62, Ru 2.72, Ru 2.72", "Ru 2.61, Ru 2.70, Ru 2.70", "Ru 2.55, Ru 2.76, Ru 2.79", "Ru 2.59, Ru 2.72, Ru 2.72", "Ru 2.61, Ru 2.70, Ru 2.70", "Ru 2.55, Ru 2.76, Ru 2.79"], "heights_over_the_clean_slab's_highest_atom_but_H_ang": [2.25, 2.21, 2.2, 2.19, 2.21, 2.2], "largest_move_of_a_slab_atom_but_H_ang": 0.09, "bader_charge_e": 1.08, "atoms'_Hirshfeld_moments_muB": [0.0, 0.0, 0.0, 0.0, 0.0, 0.0], "moment_of_the_cell_muB": 0.0, "work_function_eV": 4.66, "binding_within_the_cluster_lifted_off_and_frozen_eV": 6.76, "binding_of_that_frozen_cluster_to_the_slab_eV": 21.29, "distance_to_its_periodic_image_ang": 4.7, "atoms_from_its_middle_ang": ["Sb 0.00 -1.72 0.04", "Sb 2.85 1.35 0.00", "Sb 3.06 -2.00 -0.01", "Sb 0.00 3.02 -0.02", "Sb -2.85 1.35 0.00", "Sb -3.06 -2.00 -0.01"], "nearest_slab_atoms_ang": ["Ru -4.10 -2.68 -2.24", "Ru 4.10 -2.67 -2.24", "Ru 0.00 4.41 -2.21", "Ru -4.07 2.05 -2.20", "Ru 4.07 2.05 -2.20", "Ru 0.00 -0.31 -2.17", "Ru -1.36 2.01 -2.15", "Ru 1.36 2.01 -2.15", "Ru -2.71 -0.29 -2.15", "Ru 2.71 -0.29 -2.15", "Ru -1.36 -2.67 -2.12", "Ru 1.36 -2.67 -2.12"]}, "heaped": {"shape": "three-dimensional", "raised_atoms": 1, "distances_between_neighbours_ang": [2.97, 2.98, 2.99, 3.0, 3.19, 3.37, 3.37, 3.4, 3.41, 3.41], "each_atom's_nearest_in_the_slab_ang": ["Ru 2.59, Ru 2.70, Ru 2.73", "Ru 2.59, Ru 2.71, Ru 2.75", "Ru 2.59, Ru 2.71, Ru 2.75", "Ru 4.17", "Ru 2.59, Ru 2.70, Ru 2.73", "Ru 2.60, Ru 2.60, Ru 2.91"], "heights_over_the_clean_slab's_highest_atom_but_H_ang": [2.23, 2.21, 2.21, 4.03, 2.23, 2.18], "largest_move_of_a_slab_atom_but_H_ang": 0.26, "bader_charge_e": 0.89, "atoms'_Hirshfeld_moments_muB": [0.0, 0.0, 0.0, 0.0, 0.0, 0.0], "moment_of_the_cell_muB": 0.0, "work_function_eV": 4.3, "binding_within_the_cluster_lifted_off_and_frozen_eV": 9.24, "binding_of_that_frozen_cluster_to_the_slab_eV": 15.6, "distance_to_its_periodic_image_ang": 4.9, "atoms_from_its_middle_ang": ["Sb -0.05 1.94 -0.28", "Sb -2.95 0.14 -0.31", "Sb -1.34 -2.62 -0.31", "Sb -0.63 -0.35 1.52", "Sb 1.65 -1.02 -0.28", "Sb 3.32 1.92 -0.33"], "nearest_slab_atoms_ang": ["Ru -4.03 0.84 -2.55", "Ru -1.29 -3.92 -2.55", "Ru 0.05 3.22 -2.53", "Ru 2.82 -1.57 -2.53", "Ru 2.75 3.19 -2.53", "Ru 4.14 0.79 -2.53", "Ru 1.42 0.82 -2.26", "Ru -2.65 -1.54 -2.42", "Ru 0.05 -1.56 -2.43", "Ru -1.33 0.82 -2.42", "Ru 5.46 3.15 -2.53"]}}, "lone_adatom": {"binding_against_the_free_atom_eV": {"r²SCAN+rVV10": 4.71, "RPBE": 3.93, "PBEsol": 4.91}, "in_r²SCAN+rVV10": {"each_atom's_nearest_in_the_slab_ang": ["Ru 2.64, Ru 2.64, Ru 2.64"], "heights_over_the_clean_slab's_highest_atom_but_H_ang": [2.09], "largest_move_of_a_slab_atom_but_H_ang": 0.1, "bader_charge_e": 0.18, "atoms'_Hirshfeld_moments_muB": [0.0], "moment_of_the_cell_muB": 0.0, "work_function_eV": 5.04}}, "free_atom's_unpaired_electrons": {"r²SCAN+rVV10": 3.0, "RPBE": 3.0, "PBEsol": 3.0}, "clean_slab_in_r²SCAN+rVV10": {"work_function_eV": 5.15}, "other_runs": "Those of the lone adatom, the clean slab and the other references are in this pair's record of two atoms, and each smaller cluster's in its own.", "notes_on_the_results": {"doubts": ["With 4 and 6 Sb a learned potential gave a lower structure that came too near its periodic image, such as an endless chain, so a larger cell may hold a lower and longer shape.", "The program questioned the state or energy of the heaped cluster of 5 in r²SCAN+rVV10 (unconfirmed_nonmagnetic_state)."]}, "run_times": ["search for a cluster's structures on the learned potential PET-MAD-S v1.6.0 (70 atoms): 592 s on 8 vCPUs (AMD EPYC).", "search for a cluster's structures on the learned potential PET-OMat-S v1.0.0 (70 atoms): 395 s on 8 vCPUs (AMD EPYC).", "r²SCAN+rVV10 points of a first look at a cluster (first steps chosen on PET-MAD-S v1.6.0, corrected to them), in the DFT code, 6 runs (70 atoms): 64 to 104 s each on 8 vCPUs (AMD EPYC).", "r²SCAN+rVV10 points of a first look at a cluster (first steps chosen on PET-OMat-S v1.0.0, corrected to them), in the DFT code, 8 runs (70 atoms): 67 to 257 s each on 8 vCPUs (AMD EPYC, AMD EPYC 9755, Intel Xeon).", "r²SCAN+rVV10 points that relax a cluster (first steps chosen on PET-MAD-S v1.6.0, corrected to them), in the DFT code (70 atoms): 94 s on 8 vCPUs (AMD EPYC).", "r²SCAN+rVV10 points that relax a cluster, with the search for lower states (first steps chosen on PET-OMat-S v1.0.0, corrected to them), in the DFT code, 3 runs (70 atoms): 1,018 to 1,200 s each on 16 vCPUs (AMD EPYC, Intel Xeon).", "RPBE points that relax a cluster, with the search for lower states (first steps chosen on PET-OMat-S v1.0.0, corrected to them), in the DFT code, 2 runs (70 atoms): 328 to 408 s each on 16 vCPUs (AMD EPYC, Intel Xeon).", "PBEsol points that relax a cluster, with the search for lower states (first steps chosen on PET-OMat-S v1.0.0, corrected to them), in the DFT code, 2 runs (70 atoms): 251 to 441 s each on 16 vCPUs (AMD EPYC, AMD EPYC 9755).", "r²SCAN+rVV10 single points of a cluster lifted off its slab, with the search for lower states, in the DFT code, 2 runs (6 atoms): 312 to 501 s each on 8 vCPUs (AMD EPYC 9755)."]}